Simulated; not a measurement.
{"material": "P6₃/mmc PtSb(10-10) on R3m Sb₂TeSe₂(0001)", "family": "metals on semiconductors and insulators", "design": {"substrate": "Sb2TeSe2", "film": "PtSb", "fit": 1}, "method": "One abrupt interface between two stoichiometric slabs in vacuum, at 0 K, with the film strained to the substrate. Indices are on the axes of each space group's standard setting. Each crystal was relaxed beforehand in r²SCAN+rVV10 in VASP. The learned potential PET-MAD ranked its faces and endings, and with D3 chose the arrangement, and but for magnetic metals and some other magnets set the film's thinning and inner displacements and each slab's far face, which DFT holds as they are. r²SCAN+rVV10 in our DFT code (PAW, 480 eV, dipole correction) relaxed up to 6 Å on each side of the interface, and the same atoms of each slab alone, for up to three pairs of endings. The values are those of the pair with the highest work of separation less the cost of its two cuts, which is the potential's less what the bare slabs gain in DFT. Band edges are those of the unstrained bulk crystals in HSE06, plus any spin–orbit shift, lined up by the atoms' potentials in each slab's middle, and followed to the interface along any field there. The spin–orbit shifts of Sb₂TeSe₂ are HSE06's own, on that build. They're how far the whole zone's edges move, against the mean potential, when the coupling is turned on. A bare slab's levels follow its field only until a band edge reaches the Fermi level, but the dipole follows it all the way, as the joined cell's levels do.", "check_against_measurements": {"summary": "The barriers were compared with published measurements on 249 pairs, whatever face was measured and with a pair's two barriers related by its measured gap, and were 0.45 eV off for electrons and 0.53 for holes (root mean square), with the largest misses on wide gaps. Their differences between two substrates under one metal beat predicting none, though for electrons only narrowly without the gaps of over 5 eV, but those between two metals on one substrate didn't: they were 0.44 eV off against 0.38, though 70% of those measured at 0.2 eV or more had the right sign. The works were compared with those of 62 pairs, mostly from liquid drops on ceramics or glass and then raised by 28% (the median by which the solid metals' calculated surface energies exceed their liquids' measured surface tensions), and were 0.76 J/m² too high on average, most of all on nitrides, SiC and diamond, and their differences were worse than predicting none (1.04 against 0.54 J/m²). The dipole is unchecked. Where two metals' barriers were calculated to differ by 0.65 eV or more, the measured difference was typically a third of that, so a ranking of metals is the calculation's, and may not hold in real contacts. The 25 electron barriers that were calculated at 0.6 eV or less, with 1.5 eV or more for holes, were 0.5 eV too low on average. About a fifth of the library was added after this comparison: most of its magnets, ordered alloys and semimetals, every crystal of over 24 atoms, and those with Pr, Nd or a noble gas. Eleven electron barriers with those metals, seven of them Cr's, were then 0.77 eV off, or 0.43 without Cr on BN, which was 2.2 eV too low. Three more were stopped unfinished.", "properties": {"electron barrier": {"bar": "missed, with an error in a change of substrate of 0.63 eV, against a bar of 0.40 and 1.31 for predicting no change", "least_change_taken_as_resolved": "0.65 eV"}, "hole barrier": {"bar": "missed, with an error in a change of substrate of 0.80 eV, against a bar of 0.40 and 1.71 for predicting no change", "least_change_taken_as_resolved": "0.8 eV"}}, "failed": {"a barrier's change between two metals on one substrate": "an error of 0.44 eV, against a bar of 0.40 and 0.38 for predicting no change", "work of separation": "an error in a change of 1.04 J/m², against a bar of 0.45 and 0.54 for predicting no change"}}, "known_limit": "Against measurements of liquid metals on crystals with a gap, this method's works of separation did worse than predicting no change. They are those of ideal, clean faces, and can be many times the measured ones, above all on diamond, SiC and nitrides. Our DFT code often warns that a k-mesh, which is shifted off Γ, lacks the crystal's symmetry. For 107 bulk crystals with that warning, the HSE06 gaps were within 0.1 eV of VASP's. Its effect on the slabs is untested.", "warnings": ["Nothing tests how far the two crystals would react in time, or whether this interface could be grown. Other faces, endings or oxygen contents can give very different values."], "caution": "Some of these results are doubtful; see the notes after them.", "substrate": {"formula": "Sb2TeSe2", "space_group": "R3m", "lattice_lengths_A": [4.113, 4.113, 29.757], "face": "(0001)", "cells_in_the_ending": 1, "outer_planes_before_relaxing": "Te, Sb at 1.8 Å", "on_the_relaxed_bare_face": "each element's outermost atom lies at a depth of 0.0 Å for Te, 1.8 Å for Sb and 3.6 Å for Se", "hse06_gap_eV": 0.33, "r2scan_rvv10_gap_without_spin_orbit_coupling_eV": 0.57, "spin_orbit_coupling_included": true, "bare_ionisation_energy_eV": null, "bare_electron_affinity_eV": null}, "film": {"formula": "PtSb", "space_group": "P6_3/mmc", "lattice_lengths_A": [4.16, 4.16, 5.52], "face": "(10-10)", "cells_in_the_ending": 1, "outer_planes_before_relaxing": "Sb, Pt₂ at 1.2 Å, Sb at 2.4 Å", "on_the_relaxed_bare_face": "each element's outermost atom lies at a depth of 0.0 Å for Sb and 1.2 Å for Pt", "note": "The lattice lengths are the unstrained crystal's, and the bare levels the strained film's.", "bare_work_function_eV": 4.62}, "fit": "4 cells of PtSb(10-10) on 6 of Sb₂TeSe₂(0001), with [1-210] along [1-210], in 87.9 Å² and 154 atoms; the film is strained by −1.1% and −3.2% in the plane and +2.4% along its normal", "values": {"electron_barrier_eV": null, "hole_barrier_eV": null, "work_of_separation_J_per_m2": 0.35, "shortest_distance_across_A": 3.24, "interface_dipole_eV": null}, "standard_errors": {"electron_barrier_eV": null, "hole_barrier_eV": null, "interface_dipole_eV": null}, "definitions": {"electron_barrier_eV": "The substrate's conduction edge less the Fermi level.", "hole_barrier_eV": "The Fermi level less the substrate's valence edge.", "work_of_separation_J_per_m2": "The energy to part the interface into two relaxed slabs, with the film still strained.", "shortest_distance_across_A": "The shortest distance between an atom of the substrate and one of the film.", "interface_dipole_eV": "How far joining raises the film's levels against the substrate's, from where a common vacuum level puts them.", "standard_errors": "Rough allowances for tied endings, a field in a slab, charge in r²SCAN's bands or a semimetal's gap on the k-mesh. They aren't statistical, and leave out the method's own error."}, "search": ["the learned potential PET-MAD, with D3's dispersion, relaxed 32 placings, and has a work of separation of 0.37 J/m² for this one", "Sb₂TeSe₂ ends, before relaxing and in one cell of its face, in Te, Sb at 1.8 Å", "PtSb ends, before relaxing and in one cell of its face, in Sb, Pt₂ at 1.2 Å, Sb at 2.4 Å"], "other_endings": [], "bonding": "shortest distance across 3.24 Å (Sb–Te, the film's atom first); contacts within 1.17 times their covalent radii and 0.7 Å of both atoms' shortest: Sb–Te 1.1 per nm² at 3.24 Å", "structure": {"cell_A": [[4.113, 0.0, 0.0], [0.0, 21.374, 0.0], [0.0, 0.0, 57.6]], "symbols": "Se Sb Se Sb Te Se Sb Se Sb Te Se Sb Se Sb Te Se Sb Se Sb Te Se Sb Se Sb Te Se Sb Se Sb Te Se Sb Se Sb Te Se Sb Se Sb Te Se Sb Se Sb Te Se Sb Se Sb Te Se Sb Se Sb Te Se Sb Se Sb Te Se Sb Se Sb Te Se Sb Se Sb Te Se Sb Se Sb Te Se Sb Se Sb Te Se Sb Se Sb Te Se Sb Se Sb Te Sb Pt Pt Sb Sb Pt Pt Sb Sb Pt Pt Sb Sb Pt Pt Sb Sb Pt Pt Sb Sb Pt Pt Sb Sb Pt Pt Sb Sb Pt Pt Sb Sb Pt Pt Sb Sb Pt Pt Sb Sb Pt Pt Sb Sb Pt Pt Sb Sb Pt Pt Sb Sb Pt Pt Sb Sb Pt Pt Sb Sb Pt Pt Sb", "substrate_atoms": 90, "positions_from_the_learned_potential_A": [[0.01, 2.37, 7.26], [2.06, 3.56, 8.76], [2.06, 1.19, 10.59], [0.0, 2.37, 12.44], [0.0, 0.0, 14.21], [2.06, 1.19, 17.2], [4.11, 2.37, 18.7], [0.0, 0.0, 20.51], [2.06, 1.19, 22.36], [0.0, 2.37, 24.13], [0.0, 0.0, 27.12], [2.06, 1.19, 28.62], [4.1, 2.38, 30.44], [4.11, 0.01, 32.3], [2.04, 1.16, 34.1], [2.06, 5.94, 7.26], [0.0, 7.12, 8.76], [0.01, 4.75, 10.59], [2.06, 5.94, 12.44], [2.06, 3.56, 14.21], [0.0, 4.75, 17.2], [2.06, 5.94, 18.7], [2.06, 3.56, 20.51], [0.0, 4.75, 22.36], [2.06, 5.94, 24.13], [2.06, 3.56, 27.12], [4.11, 4.75, 28.62], [2.02, 5.91, 30.41], [2.04, 3.53, 32.36], [4.09, 4.78, 34.09], [0.01, 9.5, 7.26], [2.06, 10.69, 8.76], [2.06, 8.31, 10.59], [0.0, 9.5, 12.44], [0.0, 7.12, 14.21], [2.06, 8.31, 17.2], [4.11, 9.5, 18.7], [0.0, 7.12, 20.51], [2.06, 8.31, 22.36], [0.0, 9.5, 24.13], [0.0, 7.12, 27.12], [2.06, 8.31, 28.62], [4.11, 9.51, 30.42], [4.06, 7.09, 32.21], [1.98, 8.28, 33.95], [2.06, 13.06, 7.26], [0.0, 14.25, 8.76], [0.01, 11.88, 10.59], [2.06, 13.06, 12.44], [2.06, 10.69, 14.21], [0.0, 11.87, 17.2], [2.06, 13.06, 18.7], [2.06, 10.69, 20.51], [0.0, 11.87, 22.36], [2.06, 13.06, 24.13], [2.06, 10.69, 27.12], [4.11, 11.87, 28.62], [2.06, 13.07, 30.45], [2.04, 10.74, 32.32], [4.11, 11.87, 34.14], [0.01, 16.62, 7.26], [2.06, 17.81, 8.76], [2.06, 15.44, 10.59], [0.0, 16.62, 12.44], [0.0, 14.25, 14.21], [2.06, 15.44, 17.2], [4.11, 16.62, 18.7], [0.0, 14.25, 20.51], [2.06, 15.44, 22.36], [0.0, 16.62, 24.13], [0.0, 14.25, 27.12], [2.06, 15.44, 28.62], [0.02, 16.6, 30.41], [4.11, 14.24, 32.35], [2.06, 15.51, 34.07], [2.06, 20.19, 7.26], [0.0, 21.37, 8.76], [0.01, 19.0, 10.59], [2.06, 20.19, 12.44], [2.06, 17.81, 14.21], [0.0, 19.0, 17.2], [2.06, 20.19, 18.7], [2.06, 17.81, 20.51], [0.0, 19.0, 22.36], [2.06, 20.19, 24.13], [2.06, 17.81, 27.12], [4.11, 19.0, 28.62], [2.05, 20.21, 30.41], [2.08, 17.81, 32.25], [0.04, 18.97, 34.0], [0.46, 11.18, 50.34], [2.52, 12.52, 49.08], [2.51, 9.85, 49.08], [0.46, 8.51, 47.96], [2.52, 11.19, 46.72], [0.46, 12.53, 45.5], [0.46, 9.85, 45.5], [2.52, 8.52, 44.26], [0.46, 11.19, 43.08], [2.52, 12.53, 41.84], [2.52, 9.86, 41.86], [0.47, 8.51, 40.65], [2.56, 11.2, 39.4], [0.49, 12.52, 38.27], [0.52, 9.86, 38.3], [2.58, 8.55, 37.1], [0.46, 5.84, 50.34], [2.52, 7.17, 49.08], [2.51, 4.51, 49.08], [0.46, 3.17, 47.96], [2.52, 5.84, 46.72], [0.46, 7.18, 45.5], [0.46, 4.51, 45.5], [2.52, 3.17, 44.26], [0.46, 5.84, 43.08], [2.52, 7.17, 41.84], [2.52, 4.51, 41.84], [0.46, 3.17, 40.62], [2.56, 5.83, 39.38], [0.52, 7.18, 38.28], [0.49, 4.51, 38.25], [2.52, 3.18, 37.0], [0.46, 0.5, 50.34], [2.52, 1.83, 49.08], [2.51, 20.54, 49.08], [0.46, 19.2, 47.96], [2.52, 0.5, 46.72], [0.46, 1.84, 45.5], [0.46, 20.54, 45.5], [2.52, 19.2, 44.26], [0.46, 0.5, 43.08], [2.52, 1.83, 41.83], [2.51, 20.54, 41.84], [0.45, 19.2, 40.62], [2.48, 0.51, 39.36], [0.43, 1.84, 38.24], [0.41, 20.54, 38.25], [2.46, 19.22, 37.01], [0.46, 16.53, 50.34], [2.52, 17.86, 49.08], [2.51, 15.19, 49.08], [0.46, 13.86, 47.96], [2.52, 16.53, 46.72], [0.46, 17.87, 45.5], [0.46, 15.19, 45.5], [2.52, 13.86, 44.26], [0.46, 16.53, 43.08], [2.51, 17.87, 41.82], [2.52, 15.2, 41.84], [0.46, 13.87, 40.63], [2.49, 16.52, 39.35], [0.41, 17.86, 38.24], [0.44, 15.18, 38.23], [2.52, 13.82, 37.01]], "relaxed_positions_A": [[0.01, 2.37, 7.26], [2.06, 3.56, 8.76], [2.06, 1.19, 10.59], [0.0, 2.37, 12.44], [0.0, 0.0, 14.21], [2.06, 1.19, 17.2], [4.11, 2.37, 18.7], [0.0, 0.0, 20.51], [2.06, 1.19, 22.36], [0.0, 2.37, 24.13], [0.0, 0.0, 27.12], [2.06, 1.19, 28.62], [4.11, 2.38, 30.47], [4.12, 0.02, 32.29], [2.05, 1.17, 34.11], [2.06, 5.94, 7.26], [0.0, 7.12, 8.76], [0.01, 4.75, 10.59], [2.06, 5.94, 12.44], [2.06, 3.56, 14.21], [0.0, 4.75, 17.2], [2.06, 5.94, 18.7], [2.06, 3.56, 20.51], [0.0, 4.75, 22.36], [2.06, 5.94, 24.13], [2.06, 3.56, 27.12], [4.11, 4.75, 28.62], [2.03, 5.91, 30.43], [2.06, 3.55, 32.35], [4.11, 4.79, 34.1], [0.01, 9.5, 7.26], [2.06, 10.69, 8.76], [2.06, 8.31, 10.59], [0.0, 9.5, 12.44], [0.0, 7.12, 14.21], [2.06, 8.31, 17.2], [4.11, 9.5, 18.7], [0.0, 7.12, 20.51], [2.06, 8.31, 22.36], [0.0, 9.5, 24.13], [0.0, 7.12, 27.12], [2.06, 8.31, 28.62], [4.11, 9.52, 30.45], [4.08, 7.1, 32.2], [2.0, 8.29, 33.97], [2.06, 13.06, 7.26], [0.0, 14.25, 8.76], [0.01, 11.88, 10.59], [2.06, 13.06, 12.44], [2.06, 10.69, 14.21], [0.0, 11.87, 17.2], [2.06, 13.06, 18.7], [2.06, 10.69, 20.51], [0.0, 11.87, 22.36], [2.06, 13.06, 24.13], [2.06, 10.69, 27.12], [4.11, 11.87, 28.62], [2.06, 13.08, 30.48], [2.04, 10.74, 32.29], [4.11, 11.88, 34.12], [0.01, 16.62, 7.26], [2.06, 17.81, 8.76], [2.06, 15.44, 10.59], [0.0, 16.62, 12.44], [0.0, 14.25, 14.21], [2.06, 15.44, 17.2], [4.11, 16.62, 18.7], [0.0, 14.25, 20.51], [2.06, 15.44, 22.36], [0.0, 16.62, 24.13], [0.0, 14.25, 27.12], [2.06, 15.44, 28.62], [0.01, 16.61, 30.43], [4.1, 14.26, 32.35], [2.05, 15.52, 34.1], [2.06, 20.19, 7.26], [0.0, 21.37, 8.76], [0.01, 19.0, 10.59], [2.06, 20.19, 12.44], [2.06, 17.81, 14.21], [0.0, 19.0, 17.2], [2.06, 20.19, 18.7], [2.06, 17.81, 20.51], [0.0, 19.0, 22.36], [2.06, 20.19, 24.13], [2.06, 17.81, 27.12], [4.11, 19.0, 28.62], [2.06, 20.21, 30.44], [2.08, 17.83, 32.25], [0.03, 19.0, 34.04], [0.47, 11.19, 50.36], [2.53, 12.52, 49.11], [2.52, 9.85, 49.11], [0.47, 8.51, 47.99], [2.53, 11.19, 46.75], [0.47, 12.53, 45.53], [0.47, 9.85, 45.53], [2.53, 8.52, 44.29], [0.47, 11.19, 43.11], [2.53, 12.53, 41.86], [2.53, 9.86, 41.88], [0.48, 8.51, 40.69], [2.57, 11.2, 39.4], [0.51, 12.52, 38.3], [0.52, 9.86, 38.34], [2.58, 8.54, 37.14], [0.47, 5.84, 50.36], [2.53, 7.18, 49.11], [2.52, 4.51, 49.11], [0.47, 3.17, 47.99], [2.53, 5.84, 46.75], [0.47, 7.18, 45.53], [0.47, 4.51, 45.53], [2.53, 3.17, 44.29], [0.47, 5.85, 43.11], [2.53, 7.18, 41.87], [2.53, 4.51, 41.85], [0.47, 3.17, 40.66], [2.56, 5.83, 39.38], [0.51, 7.18, 38.32], [0.5, 4.51, 38.29], [2.52, 3.18, 37.06], [0.47, 0.5, 50.36], [2.53, 1.83, 49.11], [2.52, 20.54, 49.11], [0.47, 19.2, 47.99], [2.53, 0.5, 46.75], [0.47, 1.84, 45.53], [0.47, 20.54, 45.53], [2.53, 19.21, 44.29], [0.47, 0.5, 43.11], [2.53, 1.83, 41.85], [2.52, 20.54, 41.85], [0.46, 19.2, 40.65], [2.49, 0.51, 39.36], [0.44, 1.84, 38.28], [0.43, 20.54, 38.28], [2.48, 19.22, 37.06], [0.47, 16.53, 50.36], [2.53, 17.86, 49.11], [2.52, 15.2, 49.11], [0.47, 13.86, 47.99], [2.53, 16.53, 46.75], [0.47, 17.87, 45.53], [0.47, 15.19, 45.53], [2.53, 13.86, 44.29], [0.47, 16.53, 43.11], [2.52, 17.87, 41.85], [2.53, 15.21, 41.85], [0.47, 13.87, 40.66], [2.5, 16.52, 39.35], [0.43, 17.87, 38.28], [0.45, 15.19, 38.26], [2.54, 13.82, 37.06]], "largest_force_eV_per_A": 0.016}, "notes_on_the_results": {"warnings": ["The slab of Sb₂TeSe₂ carries a field. The values are less sure for that.", "In the slab of Sb₂TeSe₂, the elements' potentials have shifted from the bulk's by amounts that differ by 0.32 eV, and their mean places its edges.", "Alone, the slab of Sb₂TeSe₂ has states deep in its gap, as a face that isn't fully reconstructed does. Its bare levels, the dipole and the work may therefore be far from a real surface's, and so may the line-up where the crystals hardly bond.", "Spin–orbit coupling may close or invert Sb₂TeSe₂'s gap, so its edges may be out by a few tenths of an eV.", "The comparison with measurements had no search of the whole zone, and took every spin–orbit shift from r²SCAN, so it doesn't test how the edges of Sb₂TeSe₂ are found here."], "why_null": "Values of bare_ionisation_energy_eV, bare_electron_affinity_eV, electron_barrier_eV, hole_barrier_eV and interface_dipole_eV that aren't known to be sound are left out."}, "run_times": ["structure search with the learned potential PET-MAD and D3 (154 atoms): 163 s on 16 vCPUs (Intel Xeon).", "r²SCAN+rVV10 potentials and edges of a bulk crystal in our DFT code (5 atoms): 6 s on 16 vCPUs (AMD EPYC).", "HSE06 band edges of a bulk crystal in our DFT code (5 atoms): 21 s on 16 vCPUs (Intel Xeon).", "r²SCAN+rVV10 relaxation of a slab in our DFT code, 3 runs (64 to 154 atoms): 155 to 1,812 s each on 16 vCPUs (AMD EPYC, Intel Xeon).", "r²SCAN+rVV10 single point of a slab in our DFT code, 3 runs (64 to 154 atoms): 228 to 1,439 s each on 16 vCPUs (Intel Xeon).", "HSE06 band edges of Sb₂TeSe₂, at listed points and over the zone, in our DFT code (5 atoms): 22 s on 16 vCPUs (Intel Xeon).", "HSE06 band edges of Sb₂TeSe₂ over the zone, without and with spin–orbit coupling, each started from r²SCAN, in our DFT code (5 atoms): 251 s on 16 vCPUs (Intel Xeon)."]}